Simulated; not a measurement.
{"material": "P4mm BaTiO₃(100) on P-3m1 SrMg₂Bi₂(0001)", "family": "junctions of semiconductors and insulators", "design": {"substrate": "SrMg2Bi2", "film": "BaTiO3", "fit": 1}, "method": "One abrupt interface between two stoichiometric slabs in vacuum, at 0 K, with the film strained to the substrate. Indices are on the axes of each space group's standard setting. Each crystal was relaxed beforehand in r²SCAN+rVV10 in VASP. The learned potential PET-MAD ranked its faces and endings, and with D3 chose the arrangement, and but for magnetic metals and some other magnets set the film's thinning and inner displacements and each slab's far face, which DFT holds as they are. r²SCAN+rVV10 in our DFT code (PAW, 480 eV, dipole correction) relaxed up to 6 Å on each side of the interface, and the same atoms of each slab alone, for up to three pairs of endings. The values are those of the pair with the highest work of separation less the cost of its two cuts, which is the potential's less what the bare slabs gain in DFT. Band edges are those of the unstrained bulk crystals in HSE06, plus any spin–orbit shift, lined up by the atoms' potentials in each slab's middle, and followed to the interface along any field there. The spin–orbit shifts of SrMg₂Bi₂ are HSE06's own, on that build. They're how far the whole zone's edges move, against the mean potential, when the coupling is turned on. The spin–orbit shifts of BaTiO₃ are from r²SCAN in VASP.", "check_against_measurements": {"summary": "The valence offsets were compared with published measurements on 103 pairs, whatever face was measured, and the conduction offsets on 40, many of them derived from measured gaps. They were 0.91 and 0.93 eV off (root mean square). Half of the valence offsets were within 0.38 eV, but 19 missed by over 1 eV, and the worst by 3.9 eV. Sorted afterwards, those with a face that is said to be made neutral by a partly filled plane, or with a warning of a field, did no better than predicting no change, and those with a gap of over 6 eV were about 1.2 eV off. The work and the dipole are unchecked. About a fifth of the library was added after this comparison: most of its magnets, ordered alloys and semimetals, every crystal of over 24 atoms, and those with Pr, Nd or a noble gas.", "properties": {"valence offset": {"bar": "missed, with a mean error in a change of 0.92 eV, against a bar of 0.35 and 1.76 for predicting no change", "least_change_taken_as_resolved": "0.95 eV"}, "conduction offset": {"bar": "missed, with a mean error in a change of 0.70 eV, against a bar of 0.35 and 1.42 for predicting no change", "least_change_taken_as_resolved": "0.95 eV"}}}, "warnings": ["Nothing tests how far the two crystals would react in time, or whether this interface could be grown. Other faces, endings or oxygen contents can give very different values."], "caution": "Some of these results are doubtful; see the notes after them.", "substrate": {"formula": "SrMg2Bi2", "space_group": "P-3m1", "lattice_lengths_A": [4.796, 4.796, 7.939], "face": "(0001)", "cells_in_the_ending": 1, "outer_planes_before_relaxing": "Mg, Bi at 1.0 Å, Sr at 3.0 Å", "on_the_relaxed_bare_face": "each element's outermost atom lies at a depth of 0.0 Å for Mg, 0.6 Å for Bi and 2.7 Å for Sr", "hse06_gap_eV": 0.48, "r2scan_rvv10_gap_without_spin_orbit_coupling_eV": 1.14, "spin_orbit_coupling_included": true, "bare_ionisation_energy_eV": 3.39, "bare_electron_affinity_eV": 2.91}, "film": {"formula": "BaTiO3", "space_group": "P4mm", "lattice_lengths_A": [3.976, 3.976, 4.038], "face": "(100)", "cells_in_the_ending": 1, "outer_planes_before_relaxing": "TiO₂, BaO at 2.0 Å", "on_the_relaxed_bare_face": "each element's outermost atom lies at a depth of 0.0 Å for O, 0.1 Å for Ti and 1.9 Å for Ba", "note": "The lattice lengths are the unstrained crystal's, and the bare levels the strained film's.", "hse06_gap_eV": 3.28, "r2scan_rvv10_gap_without_spin_orbit_coupling_eV": 2.21, "spin_orbit_coupling_included": true, "bare_ionisation_energy_eV": 7.4, "bare_electron_affinity_eV": 4.11}, "fit": "6 cells of BaTiO₃(100) on 5 of SrMg₂Bi₂(0001), with [001] along [1-100], in 99.6 Å² and 225 atoms; the film is strained by +2.9% and +0.5% in the plane and −0.8% along its normal", "values": {"valence_offset_eV": null, "conduction_offset_eV": null, "work_of_separation_J_per_m2": 1.34, "shortest_distance_across_A": 2.03, "interface_dipole_eV": null, "alignment": null}, "standard_errors": {"valence_offset_eV": null, "conduction_offset_eV": null, "interface_dipole_eV": null}, "definitions": {"valence_offset_eV": "The film's valence edge less the substrate's.", "conduction_offset_eV": "The film's conduction edge less the substrate's.", "work_of_separation_J_per_m2": "The energy to part the interface into two relaxed slabs, with the film still strained.", "shortest_distance_across_A": "The shortest distance between an atom of the substrate and one of the film.", "interface_dipole_eV": "How far joining raises the film's levels against the substrate's, from where a common vacuum level puts them.", "standard_errors": "Rough allowances for tied endings, a field in a slab, charge in r²SCAN's bands or a semimetal's gap on the k-mesh. They aren't statistical, and leave out the method's own error."}, "search": ["the learned potential PET-MAD, with D3's dispersion, relaxed 32 placings of 2 pairs of endings, and has a work of separation of 1.38 J/m² for this one", "SrMg₂Bi₂ ends, before relaxing and in one cell of its face, in Mg, Bi at 1.0 Å, Sr at 3.0 Å", "BaTiO₃ ends, before relaxing and in one cell of its face, in TiO₂, BaO at 2.0 Å"], "other_endings": null, "bonding": "shortest distance across 2.03 Å (O–Mg, the film's atom first); contacts within 1.17 times their covalent radii and 0.7 Å of both atoms' shortest: O–Mg 9.0 per nm² at 2.03–2.26 Å, Ti–Bi 5.0 per nm² at 2.98–3.45 Å", "structure": {"cell_A": [[0.0, 8.307, 0.0], [-11.99, -4.153, 0.0], [0.0, 0.0, 56.0]], "symbols": "Mg Bi Sr Bi Mg Mg Bi Sr Bi Mg Mg Bi Sr Bi Mg Mg Bi Sr Bi Mg Mg Bi Sr Bi Mg Mg Bi Sr Bi Mg Mg Bi Sr Bi Mg Mg Bi Sr Bi Mg Mg Bi Sr Bi Mg Mg Bi Sr Bi Mg Mg Bi Sr Bi Mg Mg Bi Sr Bi Mg Mg Bi Sr Bi Mg Mg Bi Sr Bi Mg Mg Bi Sr Bi Mg Ba O Ti O O Ba O Ti O O Ba O Ti O O Ba O Ti O O Ba O Ti O O Ba O Ti O O Ba O Ti O O Ba O Ti O O Ba O Ti O O Ba O Ti O O Ba O Ti O O Ba O Ti O O Ba O Ti O O Ba O Ti O O Ba O Ti O O Ba O Ti O O Ba O Ti O O Ba O Ti O O Ba O Ti O O Ba O Ti O O Ba O Ti O O Ba O Ti O O Ba O Ti O O Ba O Ti O O Ba O Ti O O Ba O Ti O O Ba O Ti O O Ba O Ti O O Ba O Ti O O Ba O Ti O O", "substrate_atoms": 75, "positions_from_the_learned_potential_A": [[-7.2, 1.39, 7.4], [-9.59, 2.77, 7.97], [-9.59, 0.0, 10.1], [-7.19, 1.38, 12.13], [-9.59, 2.77, 13.09], [-7.19, 1.38, 15.08], [-9.59, 2.77, 16.04], [-9.59, 0.0, 18.06], [-7.19, 1.38, 20.07], [-9.59, 2.77, 21.03], [-7.19, 1.38, 23.02], [-9.59, 2.77, 23.98], [-9.58, 0.02, 26.05], [-7.08, 1.34, 28.0], [-9.49, 2.89, 28.81], [-2.4, 1.39, 7.4], [-4.8, 2.77, 7.97], [-4.79, 0.0, 10.1], [-2.4, 1.38, 12.13], [-4.8, 2.77, 13.09], [-2.4, 1.38, 15.08], [-4.8, 2.77, 16.04], [-4.8, 0.0, 18.06], [-2.4, 1.38, 20.07], [-4.8, 2.77, 21.03], [-2.4, 1.38, 23.02], [-4.8, 2.77, 23.98], [-4.8, -0.03, 26.05], [-2.3, 1.45, 27.89], [-4.6, 2.69, 29.28], [-4.8, 5.54, 7.4], [-7.19, -1.38, 7.97], [-7.19, 4.16, 10.1], [-4.8, 5.54, 12.13], [-7.19, -1.38, 13.09], [-4.8, 5.54, 15.08], [-7.19, -1.38, 16.04], [-7.19, 4.15, 18.06], [-4.8, 5.54, 20.07], [-7.19, -1.38, 21.03], [-4.8, 5.54, 23.02], [-7.19, -1.38, 23.98], [-7.2, 4.14, 26.05], [-4.92, 5.48, 28.07], [-7.41, -1.43, 29.25], [-9.59, -2.77, 7.4], [-0.0, 2.77, 7.97], [-11.99, -4.15, 10.1], [-9.59, -2.77, 12.13], [-0.0, 2.77, 13.09], [-9.59, -2.77, 15.08], [-0.0, 2.77, 16.04], [0.0, 0.0, 18.06], [-9.59, -2.77, 20.07], [-0.0, 2.77, 21.03], [-9.59, -2.77, 23.02], [-0.0, 2.77, 23.98], [-11.98, 4.13, 26.01], [-9.72, -2.68, 27.95], [-0.12, 2.87, 29.55], [-0.0, 5.54, 7.4], [-2.4, 6.92, 7.97], [-2.39, 4.16, 10.1], [-0.0, 5.54, 12.13], [-2.4, 6.92, 13.09], [-0.0, 5.54, 15.08], [-2.4, 6.92, 16.04], [-2.4, 4.15, 18.06], [-0.0, 5.54, 20.07], [-2.4, 6.92, 21.03], [-0.0, 5.54, 23.02], [-2.4, 6.92, 23.98], [-2.42, 4.18, 26.07], [-11.97, 1.32, 28.0], [-2.43, 7.04, 28.77], [-0.12, 7.18, 48.54], [-2.14, 5.25, 48.6], [-2.11, 5.06, 46.72], [-2.13, 3.2, 46.72], [-0.14, 5.2, 46.7], [-0.13, 7.2, 44.69], [-2.13, 5.24, 44.7], [-2.13, 5.05, 42.75], [-2.13, 3.22, 42.75], [-0.13, 5.21, 42.75], [-0.13, 7.2, 40.78], [-2.13, 5.23, 40.78], [-2.13, 5.05, 38.81], [-2.13, 3.22, 38.81], [-0.13, 5.21, 38.81], [-0.13, 7.2, 36.83], [-2.13, 5.23, 36.83], [-2.19, 5.06, 34.93], [-2.13, 3.23, 34.88], [-0.09, 5.22, 34.89], [-0.18, 7.31, 32.87], [-2.08, 5.23, 32.95], [-2.12, 5.04, 31.12], [-1.86, 3.25, 30.85], [-0.12, 5.33, 31.16], [-0.12, 3.02, 48.54], [-2.14, 1.1, 48.6], [-2.11, 0.91, 46.72], [-2.13, 7.35, 46.72], [-0.14, 1.05, 46.7], [-0.13, 3.04, 44.69], [-2.13, 1.08, 44.7], [-2.13, 0.9, 42.75], [-2.13, 7.37, 42.75], [-0.13, 1.06, 42.75], [-0.13, 3.05, 40.78], [-2.13, 1.08, 40.78], [-2.13, 0.9, 38.81], [-2.13, 7.37, 38.81], [-0.13, 1.06, 38.81], [-0.13, 3.05, 36.83], [-2.13, 1.08, 36.83], [-2.21, 0.9, 34.9], [-2.12, 7.39, 34.85], [-0.07, 1.07, 34.84], [-0.14, 3.02, 32.97], [-2.11, 1.07, 32.82], [-2.28, 0.96, 30.87], [-2.22, 7.41, 30.77], [-0.03, 1.15, 30.79], [-4.12, -1.13, 48.54], [-6.13, 5.25, 48.6], [-6.11, 5.06, 46.72], [-6.12, 3.2, 46.72], [-4.14, 5.2, 46.7], [-4.12, -1.11, 44.69], [-6.13, 5.24, 44.7], [-6.13, 5.05, 42.75], [-6.13, 3.22, 42.75], [-4.13, 5.21, 42.75], [-4.13, -1.1, 40.78], [-6.13, 5.23, 40.78], [-6.13, 5.05, 38.81], [-6.13, 3.22, 38.81], [-4.13, 5.21, 38.81], [-4.13, -1.1, 36.83], [-6.13, 5.23, 36.83], [-6.17, 5.06, 34.9], [-6.12, 3.24, 34.86], [-4.09, 5.23, 34.86], [-4.19, -1.06, 32.81], [-6.08, 5.22, 32.87], [-6.04, 4.97, 30.96], [-6.02, 3.16, 30.86], [-3.97, 5.11, 31.09], [-4.12, 3.02, 48.54], [-6.13, 1.1, 48.6], [-6.11, 0.91, 46.72], [-6.12, -0.96, 46.72], [-4.14, 1.05, 46.7], [-4.12, 3.04, 44.69], [-6.13, 1.08, 44.7], [-6.13, 0.9, 42.75], [-6.13, -0.93, 42.75], [-4.13, 1.06, 42.75], [-4.13, 3.05, 40.78], [-6.13, 1.08, 40.78], [-6.13, 0.9, 38.81], [-6.13, -0.93, 38.81], [-4.13, 1.06, 38.81], [-4.13, 3.05, 36.83], [-6.13, 1.08, 36.83], [-6.22, 0.9, 34.88], [-6.13, -0.92, 34.84], [-4.07, 1.05, 34.85], [-4.14, 3.03, 32.94], [-6.11, 1.12, 32.89], [-6.41, 0.98, 30.97], [-6.19, -0.8, 30.84], [-4.07, 1.3, 30.81], [-8.11, -1.13, 48.54], [-10.13, -3.06, 48.6], [-10.1, -3.25, 46.72], [-10.12, 3.2, 46.72], [-8.13, 5.2, 46.7], [-8.12, -1.11, 44.69], [-10.13, -3.07, 44.7], [-10.12, -3.25, 42.75], [-10.12, 3.22, 42.75], [-8.12, 5.21, 42.75], [-8.12, -1.1, 40.78], [-10.12, -3.08, 40.78], [-10.12, -3.25, 38.81], [-10.12, 3.22, 38.81], [-8.12, 5.21, 38.81], [-8.12, -1.1, 36.83], [-10.12, -3.08, 36.83], [-10.16, -3.24, 34.91], [-10.11, 3.25, 34.85], [-8.09, 5.22, 34.85], [-8.15, -1.13, 32.85], [-10.04, -3.09, 32.78], [-10.21, -3.24, 30.86], [-10.01, 3.23, 30.75], [-7.84, 5.38, 30.75], [-8.11, 3.02, 48.54], [-10.13, 1.1, 48.6], [-10.1, 0.91, 46.72], [-10.12, -0.96, 46.72], [-8.13, 1.05, 46.7], [-8.12, 3.04, 44.69], [-10.13, 1.08, 44.7], [-10.12, 0.9, 42.75], [-10.12, -0.93, 42.75], [-8.12, 1.06, 42.75], [-8.12, 3.05, 40.78], [-10.12, 1.08, 40.78], [-10.12, 0.9, 38.81], [-10.12, -0.93, 38.81], [-8.12, 1.06, 38.81], [-8.12, 3.05, 36.83], [-10.12, 1.08, 36.83], [-10.19, 0.9, 34.92], [-10.11, -0.93, 34.86], [-8.09, 1.08, 34.86], [-8.16, 3.11, 32.88], [-10.12, 1.11, 32.94], [-10.3, 0.94, 31.09], [-10.33, -0.86, 30.86], [-8.22, 1.06, 31.08]], "relaxed_positions_A": [[-7.2, 1.39, 7.4], [-9.59, 2.77, 7.97], [-9.59, 0.0, 10.1], [-7.19, 1.38, 12.13], [-9.59, 2.77, 13.09], [-7.19, 1.38, 15.08], [-9.59, 2.77, 16.04], [-9.59, 0.0, 18.06], [-7.19, 1.38, 20.07], [-9.59, 2.77, 21.03], [-7.19, 1.38, 23.02], [-9.59, 2.77, 23.98], [-9.58, 0.0, 26.03], [-7.07, 1.35, 28.0], [-9.46, 2.89, 28.85], [-2.4, 1.39, 7.4], [-4.8, 2.77, 7.97], [-4.79, 0.0, 10.1], [-2.4, 1.38, 12.13], [-4.8, 2.77, 13.09], [-2.4, 1.38, 15.08], [-4.8, 2.77, 16.04], [-4.8, 0.0, 18.06], [-2.4, 1.38, 20.07], [-4.8, 2.77, 21.03], [-2.4, 1.38, 23.02], [-4.8, 2.77, 23.98], [-4.8, -0.02, 26.01], [-2.29, 1.44, 27.9], [-4.64, 2.68, 29.27], [-4.8, 5.54, 7.4], [-7.19, -1.38, 7.97], [-7.19, 4.16, 10.1], [-4.8, 5.54, 12.13], [-7.19, -1.38, 13.09], [-4.8, 5.54, 15.08], [-7.19, -1.38, 16.04], [-7.19, 4.15, 18.06], [-4.8, 5.54, 20.07], [-7.19, -1.38, 21.03], [-4.8, 5.54, 23.02], [-7.19, -1.38, 23.98], [-7.2, 4.15, 26.02], [-4.93, 5.5, 28.09], [-7.43, -1.42, 29.25], [-9.59, -2.77, 7.4], [-0.0, 2.77, 7.97], [-11.99, -4.15, 10.1], [-9.59, -2.77, 12.13], [0.0, 2.77, 13.09], [-9.59, -2.77, 15.08], [0.0, 2.77, 16.04], [0.0, 0.0, 18.06], [-9.59, -2.77, 20.07], [0.0, 2.77, 21.03], [-9.59, -2.77, 23.02], [0.0, 2.77, 23.98], [-11.98, 4.12, 25.96], [-9.76, -2.7, 27.96], [-0.13, 2.85, 29.55], [-0.0, 5.54, 7.4], [-2.4, 6.92, 7.97], [-2.39, 4.16, 10.1], [0.0, 5.54, 12.13], [-2.4, 6.92, 13.09], [0.0, 5.54, 15.08], [-2.4, 6.92, 16.04], [-2.4, 4.15, 18.06], [0.0, 5.54, 20.07], [-2.4, 6.92, 21.03], [0.0, 5.54, 23.02], [-2.4, 6.92, 23.98], [-2.42, 4.17, 26.04], [-11.97, 1.34, 28.08], [-2.46, 7.06, 28.78], [-0.11, 7.19, 48.53], [-2.13, 5.27, 48.59], [-2.1, 5.08, 46.72], [-2.12, 3.22, 46.71], [-0.13, 5.22, 46.69], [-0.12, 7.22, 44.68], [-2.13, 5.25, 44.69], [-2.12, 5.07, 42.74], [-2.12, 3.24, 42.74], [-0.12, 5.23, 42.74], [-0.12, 7.22, 40.77], [-2.12, 5.25, 40.77], [-2.12, 5.07, 38.8], [-2.12, 3.24, 38.8], [-0.12, 5.23, 38.8], [-0.12, 7.22, 36.83], [-2.12, 5.25, 36.83], [-2.18, 5.08, 34.9], [-2.13, 3.24, 34.87], [-0.09, 5.24, 34.88], [-0.17, 7.32, 32.85], [-2.08, 5.25, 32.94], [-2.13, 5.04, 31.08], [-1.86, 3.25, 30.85], [-0.11, 5.31, 31.19], [-0.11, 3.04, 48.53], [-2.13, 1.11, 48.59], [-2.1, 0.92, 46.72], [-2.12, 7.37, 46.71], [-0.13, 1.07, 46.69], [-0.12, 3.06, 44.68], [-2.13, 1.1, 44.69], [-2.12, 0.92, 42.74], [-2.12, 7.39, 42.74], [-0.12, 1.08, 42.74], [-0.12, 3.07, 40.77], [-2.12, 1.09, 40.77], [-2.12, 0.92, 38.8], [-2.12, 7.39, 38.8], [-0.12, 1.08, 38.8], [-0.12, 3.07, 36.83], [-2.12, 1.09, 36.83], [-2.19, 0.91, 34.87], [-2.12, 7.39, 34.84], [-0.08, 1.08, 34.84], [-0.15, 3.03, 32.97], [-2.12, 1.09, 32.83], [-2.28, 0.98, 30.86], [-2.23, 7.43, 30.77], [-0.05, 1.16, 30.8], [-4.11, -1.11, 48.53], [-6.13, 5.27, 48.59], [-6.1, 5.08, 46.72], [-6.12, 3.22, 46.71], [-4.13, 5.22, 46.69], [-4.12, -1.09, 44.68], [-6.12, 5.25, 44.69], [-6.12, 5.07, 42.74], [-6.12, 3.24, 42.74], [-4.12, 5.23, 42.74], [-4.12, -1.08, 40.77], [-6.12, 5.25, 40.77], [-6.12, 5.07, 38.8], [-6.12, 3.24, 38.8], [-4.12, 5.23, 38.8], [-4.12, -1.08, 36.83], [-6.12, 5.25, 36.83], [-6.15, 5.07, 34.87], [-6.11, 3.25, 34.86], [-4.1, 5.25, 34.86], [-4.18, -1.05, 32.8], [-6.08, 5.24, 32.87], [-6.06, 5.0, 30.95], [-6.03, 3.19, 30.85], [-3.96, 5.12, 31.08], [-4.11, 3.04, 48.53], [-6.13, 1.11, 48.59], [-6.1, 0.92, 46.72], [-6.12, -0.94, 46.71], [-4.13, 1.07, 46.69], [-4.12, 3.06, 44.68], [-6.12, 1.1, 44.69], [-6.12, 0.92, 42.74], [-6.12, -0.92, 42.74], [-4.12, 1.08, 42.74], [-4.12, 3.07, 40.77], [-6.12, 1.09, 40.77], [-6.12, 0.92, 38.8], [-6.12, -0.92, 38.8], [-4.12, 1.08, 38.8], [-4.12, 3.07, 36.83], [-6.12, 1.09, 36.83], [-6.2, 0.91, 34.86], [-6.13, -0.91, 34.84], [-4.08, 1.07, 34.85], [-4.14, 3.05, 32.92], [-6.1, 1.13, 32.89], [-6.39, 0.97, 30.96], [-6.19, -0.81, 30.85], [-4.1, 1.32, 30.79], [-8.1, -1.11, 48.53], [-10.12, -3.04, 48.59], [-10.09, -3.23, 46.72], [-10.11, 3.22, 46.71], [-8.13, 5.22, 46.69], [-8.11, -1.09, 44.68], [-10.12, -3.05, 44.69], [-10.11, -3.24, 42.74], [-10.12, 3.24, 42.74], [-8.12, 5.23, 42.74], [-8.12, -1.08, 40.77], [-10.12, -3.06, 40.77], [-10.11, -3.24, 38.8], [-10.12, 3.24, 38.8], [-8.12, 5.23, 38.8], [-8.12, -1.08, 36.83], [-10.12, -3.06, 36.83], [-10.14, -3.24, 34.88], [-10.11, 3.25, 34.85], [-8.09, 5.24, 34.85], [-8.15, -1.12, 32.86], [-10.05, -3.07, 32.81], [-10.2, -3.21, 30.86], [-10.02, 3.26, 30.77], [-7.86, 5.41, 30.74], [-8.1, 3.04, 48.53], [-10.12, 1.11, 48.59], [-10.09, 0.92, 46.72], [-10.11, -0.94, 46.71], [-8.13, 1.07, 46.69], [-8.11, 3.06, 44.68], [-10.12, 1.1, 44.69], [-10.11, 0.92, 42.74], [-10.12, -0.92, 42.74], [-8.12, 1.08, 42.74], [-8.12, 3.07, 40.77], [-10.12, 1.09, 40.77], [-10.11, 0.92, 38.8], [-10.12, -0.92, 38.8], [-8.12, 1.08, 38.8], [-8.12, 3.07, 36.83], [-10.12, 1.09, 36.83], [-10.18, 0.92, 34.89], [-10.1, -0.91, 34.86], [-8.08, 1.09, 34.86], [-8.16, 3.12, 32.86], [-10.09, 1.12, 32.94], [-10.3, 0.92, 31.07], [-10.34, -0.88, 30.86], [-8.21, 1.06, 31.05]], "largest_force_eV_per_A": 0.024}, "notes_on_the_results": {"warnings": ["The slab of BaTiO₃ carries a field. The values are less sure for that.", "The comparison with measurements had no search of the whole zone, and took every spin–orbit shift from r²SCAN, so it doesn't test how the edges of SrMg₂Bi₂ are found here."], "why_null": "Values of valence_offset_eV, conduction_offset_eV, interface_dipole_eV, alignment and other_endings that aren't known to be sound are left out."}, "run_times": ["structure search with the learned potential PET-MAD and D3 (225 atoms): 476 s on 16 vCPUs (AMD EPYC).", "r²SCAN+rVV10 potentials and edges of a bulk crystal in our DFT code, 2 runs (5 atoms): 5 to 7 s each on 16 vCPUs (AMD EPYC, Intel Xeon).", "HSE06 band edges of a bulk crystal in our DFT code, 2 runs (5 atoms): 10 to 14 s each on 16 vCPUs (AMD EPYC, Intel Xeon).", "r²SCAN+rVV10 relaxation of a slab in our DFT code, 5 runs (75 to 225 atoms): 137 to 1,922 s each on 16 vCPUs (AMD EPYC, Intel Xeon).", "r²SCAN+rVV10 single point of a slab in our DFT code, 5 runs (75 to 225 atoms): 102 to 722 s each on 16 vCPUs (Intel Xeon).", "HSE06 band edges of SrMg₂Bi₂, at listed points and over the zone, in our DFT code (5 atoms): 22 s on 16 vCPUs (Intel Xeon).", "HSE06 band edges of SrMg₂Bi₂ over the zone, without and with spin–orbit coupling, each started from r²SCAN, in our DFT code (5 atoms): 219 s on 16 vCPUs (Intel Xeon).", "HSE06 band edges of BaTiO₃, at listed points and over the zone, in our DFT code (5 atoms): 11 s on 16 vCPUs (AMD EPYC)."]}